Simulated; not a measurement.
{"material": "amorphous Si₈₁Mg₁₉ oxynitride with 18% N", "family": "silicate, aluminate and oxynitride glasses", "design": {"Al": 0, "Mg": 19, "Sr": 0, "La": 0, "Y": 0, "Sc": 0, "Ta": 0, "Ti": 0, "nitrogen": 18}, "nominal_atomic_percent": {"Si": 30.45, "Mg": 7.14, "O": 51.18, "N": 11.23}, "method": "One small cell of this glass, which a learned potential quenched from the melt. r²SCAN in the DFT code relaxed the atoms without spin, in a cell whose volume the potential had set, and HSE06 was run on the result. A gap lies between a cell's highest filled and lowest empty levels at Γ, so tail and defect states count. The formation energy is from the elements' crystals and O₂ and N₂ molecules, with no correction. The quench is many orders of magnitude faster than any real melt's, and the glass has no hydrogen or pores, so a deposited film may be denser or lighter. This composition may crystallise, unmix or lose nitrogen when it is really melted.", "check_against_measurements": "None of these values has been checked against measurements.", "atoms_in_the_cell": {"Mg": 6, "N": 10, "O": 41, "Si": 25}, "shows_crystalline_order": false, "formation_energy_ev_per_atom": -2.476, "r2scan_gap_ev": 4.053, "hse06_gap_ev": 5.059, "relaxation": {"converged": true, "steps": 7, "energy_change_ev": -0.126, "largest_force_left_ev_per_angstrom": 0.042}, "structure_from_the_learned_potential": {"cubic_cell_side_angstrom": 10.265, "positions_angstrom": {"Mg": [[8.947, 7.643, 4.354], [6.311, 7.777, 5.665], [6.941, 0.004, 8.008], [7.344, 6.555, 2.527], [7.358, 7.578, 9.861], [6.03, 1.738, 5.34]], "N": [[4.444, 8.84, 5.315], [5.484, 8.437, 9.984], [8.414, 0.258, 9.241], [7.334, 5.212, 3.934], [0.056, 9.022, 4.571], [2.553, 10.187, 3.596], [3.664, 9.202, 8.025], [0.8, 8.932, 1.795], [4.833, 8.924, 2.489], [1.139, 0.159, 9.408]], "O": [[9.168, 1.291, 1.182], [8.796, 8.593, 0.675], [8.194, 7.023, 6.001], [5.075, 3.554, 4.729], [1.145, 2.168, 4.131], [7.492, 3.277, 5.413], [7.395, 3.346, 0.586], [9.833, 10.255, 7.058], [1.633, 1.305, 1.602], [8.533, 2.944, 2.949], [8.605, 7.036, 8.641], [7.047, 5.992, 0.745], [4.184, 5.152, 2.867], [9.989, 3.897, 0.99], [1.164, 3.358, 6.587], [3.603, 1.462, 8.898], [9.874, 2.367, 8.344], [1.918, 9.717, 6.336], [5.99, 1.594, 7.406], [3.481, 2.52, 3.011], [4.503, 6.501, 8.168], [4.332, 3.693, 7.594], [3.098, 9.611, 0.389], [6.199, 8.533, 7.479], [6.353, 0.475, 4.044], [5.816, 5.478, 6.268], [6.434, 4.716, 8.75], [9.557, 5.027, 7.274], [7.101, 8.223, 3.661], [1.062, 4.444, 9.074], [3.833, 1.185, 6.311], [3.626, 6.977, 0.988], [2.264, 4.747, 1.092], [0.401, 6.486, 0.435], [7.034, 10.1, 1.572], [2.475, 7.78, 3.634], [9.303, 6.916, 2.592], [2.457, 4.36, 4.623], [4.871, 4.545, 0.491], [9.995, 4.32, 4.583], [0.278, 7.626, 6.914]], "Si": [[2.855, 0.01, 9.053], [0.42, 9.122, 6.215], [9.997, 7.653, 1.354], [1.449, 10.166, 0.833], [9.893, 0.72, 8.533], [8.336, 10.245, 0.614], [4.934, 8.101, 8.426], [1.099, 3.544, 4.996], [9.195, 6.668, 7.249], [8.775, 2.877, 1.361], [1.307, 8.958, 3.479], [0.829, 4.906, 0.341], [3.53, 9.76, 6.381], [8.472, 3.968, 4.169], [6.472, 4.621, 0.121], [6.381, 4.516, 5.087], [3.733, 5.387, 1.31], [0.219, 3.808, 7.838], [4.353, 8.441, 0.932], [3.708, 8.895, 3.806], [4.438, 2.047, 7.615], [5.206, 5.082, 7.759], [3.756, 3.904, 3.795], [2.225, 1.484, 3.116], [6.381, 9.574, 2.985]]}}, "structure_relaxed_by_dft": {"cubic_cell_side_angstrom": 10.265, "positions_angstrom": {"Mg": [[8.97, 7.664, 4.344], [6.367, 7.824, 5.648], [6.705, 10.246, 8.263], [7.393, 6.553, 2.527], [7.394, 7.594, 9.847], [6.034, 1.703, 5.399]], "N": [[4.461, 8.834, 5.29], [5.517, 8.51, 9.93], [8.378, 0.205, 9.248], [7.334, 5.195, 3.932], [0.099, 9.005, 4.592], [2.582, 10.184, 3.606], [3.706, 9.236, 7.995], [0.828, 8.932, 1.805], [4.858, 8.931, 2.466], [1.103, 0.138, 9.408]], "O": [[9.191, 1.311, 1.148], [8.801, 8.593, 0.727], [8.223, 7.056, 5.992], [5.065, 3.574, 4.73], [1.138, 2.16, 4.114], [7.476, 3.246, 5.408], [7.406, 3.383, 0.609], [9.835, 10.254, 7.056], [1.657, 1.303, 1.601], [8.526, 2.909, 2.951], [8.591, 6.959, 8.645], [7.006, 6.034, 0.745], [4.149, 5.155, 2.856], [9.982, 3.93, 1.004], [1.129, 3.292, 6.59], [3.489, 1.479, 8.843], [9.825, 2.363, 8.363], [1.926, 9.753, 6.358], [5.941, 1.597, 7.489], [3.487, 2.519, 3.026], [4.52, 6.482, 8.195], [4.306, 3.699, 7.577], [3.1, 9.621, 0.354], [6.214, 8.498, 7.47], [6.367, 0.478, 4.063], [5.857, 5.458, 6.299], [6.434, 4.692, 8.765], [9.556, 5.019, 7.23], [7.124, 8.239, 3.639], [1.025, 4.437, 9.055], [3.865, 1.196, 6.256], [3.688, 6.988, 0.959], [2.258, 4.78, 1.054], [0.386, 6.5, 0.406], [7.058, 10.147, 1.586], [2.508, 7.776, 3.605], [9.355, 6.899, 2.607], [2.444, 4.344, 4.641], [4.866, 4.548, 0.49], [9.98, 4.296, 4.595], [0.279, 7.639, 6.951]], "Si": [[2.813, 10.254, 9.018], [0.44, 9.116, 6.236], [10.021, 7.654, 1.364], [1.463, 10.16, 0.831], [9.839, 0.706, 8.525], [8.355, 10.249, 0.628], [4.936, 8.092, 8.39], [1.088, 3.518, 4.998], [9.204, 6.671, 7.243], [8.788, 2.888, 1.362], [1.335, 8.959, 3.494], [0.814, 4.924, 0.314], [3.535, 9.762, 6.336], [8.463, 3.941, 4.168], [6.471, 4.643, 0.133], [6.385, 4.504, 5.097], [3.729, 5.401, 1.293], [0.18, 3.793, 7.822], [4.395, 8.465, 0.902], [3.732, 8.887, 3.782], [4.384, 2.052, 7.6], [5.213, 5.065, 7.772], [3.745, 3.911, 3.798], [2.237, 1.479, 3.123], [6.402, 9.594, 2.988]]}}, "run_times": ["a learned potential's quench at 7 K/ps in LAMMPS, 4 melts to a run, 4 runs (397 to 404 atoms): 4,763 to 5,815 s each on 4 vCPUs (AMD EPYC).", "a learned potential's quench of 6 small cells in LAMMPS (77 atoms): 238 s on 4 vCPUs (AMD EPYC).", "r²SCAN relaxation, 6 runs (77 to 83 atoms): 16 to 68 s each on 16 vCPUs (AMD EPYC, Intel Xeon).", "r²SCAN single point, 6 runs (77 to 83 atoms): 7 to 10 s each on 16 vCPUs (AMD EPYC).", "HSE06 single point, 6 runs (77 to 83 atoms): 14 to 21 s each on 16 vCPUs (AMD EPYC)."]}